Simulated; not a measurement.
{"material": "P2₁/m MoTe₂(001) on F-43m InAs(110)", "family": "metals on semiconductors and insulators", "design": {"substrate": "InAs", "film": "MoTe2 P2_1/m", "fit": 1}, "method": "One abrupt interface between two stoichiometric slabs in vacuum, at 0 K, with the film strained to the substrate. Indices are on the axes of each space group's standard setting. Each crystal was relaxed beforehand in r²SCAN+rVV10 in VASP. The learned potential PET-MAD ranked its faces and endings, and with D3 chose the arrangement, and but for magnetic metals and some other magnets set the film's thinning and inner displacements and each slab's far face, which DFT holds as they are. r²SCAN+rVV10 in our DFT code (PAW, 480 eV, dipole correction) relaxed up to 6 Å on each side of the interface, and the same atoms of each slab alone, for up to three pairs of endings. The values are those of the pair with the highest work of separation less the cost of its two cuts, which is the potential's less what the bare slabs gain in DFT. Band edges are those of the unstrained bulk crystals in HSE06, plus any spin–orbit shift from r²SCAN in VASP, lined up by the atoms' potentials in each slab's middle, and followed to the interface along any field there.", "check_against_measurements": {"summary": "The barriers were compared with published measurements on 249 pairs, whatever face was measured and with a pair's two barriers related by its measured gap, and were 0.45 eV off for electrons and 0.53 for holes (root mean square), with the largest misses on wide gaps. Their differences between two substrates under one metal beat predicting none, though for electrons only narrowly without the gaps of over 5 eV, but those between two metals on one substrate didn't: they were 0.44 eV off against 0.38, though 70% of those measured at 0.2 eV or more had the right sign. The works were compared with those of 62 pairs, mostly from liquid drops on ceramics or glass and then raised by 28% (the median by which the solid metals' calculated surface energies exceed their liquids' measured surface tensions), and were 0.76 J/m² too high on average, most of all on nitrides, SiC and diamond, and their differences were worse than predicting none (1.04 against 0.54 J/m²). The dipole is unchecked. Where two metals' barriers were calculated to differ by 0.65 eV or more, the measured difference was typically a third of that, so a ranking of metals is the calculation's, and may not hold in real contacts. The 25 electron barriers that were calculated at 0.6 eV or less, with 1.5 eV or more for holes, were 0.5 eV too low on average. About a fifth of the library was added after this comparison: most of its magnets, ordered alloys and semimetals, every crystal of over 24 atoms, and those with Pr, Nd or a noble gas. Eleven electron barriers with those metals, seven of them Cr's, were then 0.77 eV off, or 0.43 without Cr on BN, which was 2.2 eV too low. Three more were stopped unfinished.", "properties": {"electron barrier": {"bar": "missed, with an error in a change of substrate of 0.63 eV, against a bar of 0.40 and 1.31 for predicting no change", "least_change_taken_as_resolved": "0.65 eV"}, "hole barrier": {"bar": "missed, with an error in a change of substrate of 0.80 eV, against a bar of 0.40 and 1.71 for predicting no change", "least_change_taken_as_resolved": "0.8 eV"}}, "failed": {"a barrier's change between two metals on one substrate": "an error of 0.44 eV, against a bar of 0.40 and 0.38 for predicting no change", "work of separation": "an error in a change of 1.04 J/m², against a bar of 0.45 and 0.54 for predicting no change"}}, "known_limit": "Against measurements of liquid metals on crystals with a gap, this method's works of separation did worse than predicting no change. They are those of ideal, clean faces, and can be many times the measured ones, above all on diamond, SiC and nitrides. Our DFT code often warns that a k-mesh, which is shifted off Γ, lacks the crystal's symmetry. For 107 bulk crystals with that warning, the HSE06 gaps were within 0.1 eV of VASP's. Its effect on the slabs is untested.", "warnings": ["Nothing tests how far the two crystals would react in time, or whether this interface could be grown. Other faces, endings or oxygen contents can give very different values."], "caution": "Some of these results are doubtful; see the notes after them.", "substrate": {"formula": "InAs", "space_group": "F-43m", "lattice_lengths_A": [6.088, 6.088, 6.088], "face": "(110)", "cells_in_the_ending": 1, "outer_planes_before_relaxing": "InAs, InAs at 2.2 Å", "on_the_relaxed_bare_face": "each element's outermost atom lies at a depth of 0.0 Å for As and 0.7 Å for In", "hse06_gap_eV": 0.29, "r2scan_rvv10_gap_without_spin_orbit_coupling_eV": 0.12, "spin_orbit_coupling_included": true, "bare_ionisation_energy_eV": 5.13, "bare_electron_affinity_eV": 4.83}, "film": {"formula": "MoTe2", "space_group": "P2_1/m", "lattice_lengths_A": [6.331, 3.497, 14.167], "face": "(001)", "cells_in_the_ending": 1, "outer_planes_before_relaxing": "Te, Te at 0.6 Å, Mo₂ at 2.1 Å", "on_the_relaxed_bare_face": "each element's outermost atom lies at a depth of 0.0 Å for Te and 2.0 Å for Mo", "note": "The lattice lengths are the unstrained crystal's, and the bare levels the strained film's.", "bare_work_function_eV": 4.79}, "fit": "6 cells of MoTe₂(001) on 5 of InAs(110), with [010] along [1-11], in 131.0 Å² and 182 atoms; the film is strained by +0.5% and −1.9% in the plane and +1.4% along its normal", "values": {"electron_barrier_eV": 0.02, "hole_barrier_eV": 0.27, "work_of_separation_J_per_m2": 0.25, "shortest_distance_across_A": 3.57, "interface_dipole_eV": -0.06}, "standard_errors": {"electron_barrier_eV": 0.2, "hole_barrier_eV": 0.2, "interface_dipole_eV": 0.2, "shortest_distance_across_A": 0.01}, "definitions": {"electron_barrier_eV": "The substrate's conduction edge less the Fermi level.", "hole_barrier_eV": "The Fermi level less the substrate's valence edge.", "work_of_separation_J_per_m2": "The energy to part the interface into two relaxed slabs, with the film still strained.", "shortest_distance_across_A": "The shortest distance between an atom of the substrate and one of the film.", "interface_dipole_eV": "How far joining raises the film's levels against the substrate's, from where a common vacuum level puts them.", "standard_errors": "Rough allowances for tied endings, a field in a slab, charge in r²SCAN's bands or a semimetal's gap on the k-mesh. They aren't statistical, and leave out the method's own error."}, "search": ["the learned potential PET-MAD, with D3's dispersion, relaxed 32 placings of 2 pairs of endings, and has a work of separation of 0.29 J/m² for this one", "InAs ends, before relaxing and in one cell of its face, in InAs, InAs at 2.2 Å", "MoTe₂ ends, before relaxing and in one cell of its face, in Te, Te at 0.6 Å, Mo₂ at 2.1 Å"], "other_endings": ["in the same DFT with MoTe₂ ending in another arrangement of the same planes, which ranks 0.00 J/m² behind: electron barrier 0.02 eV, hole barrier 0.27 eV, dipole −0.05 eV and work of separation 0.25 J/m², with a bare work function of 4.81 eV for MoTe₂ and Te–As nearest across (its joined cell's furthest atom, of In, moved 0.65 Å; less sure, for charge in r²SCAN's own bands)", "another pair of endings ties with the first, in this ranking or in the potential's alone, so its values could have come first"], "bonding": "shortest distance across 3.57 Å (Te–As, the film's atom first); contacts within 1.17 times their covalent radii and 0.7 Å of both atoms' shortest: none", "structure": {"cell_A": [[-8.609, 6.088, 0.0], [-4.305, -12.175, 0.0], [0.0, 0.0, 50.4]], "symbols": "In As In As In As In As In As In As In As In As In As In As In As In As In As In As In As In As In As In As In As In As In As In As In As In As In As In As In As In As In As In As In As In As In As In As In As In As In As In As In As In As In As In As In As In As In As In As In As In As In As In As In As In As In As In As In As Te Te Mo Mo Te Te Te Te Mo Mo Te Te Te Te Mo Mo Te Te Te Te Mo Mo Te Te Te Te Mo Mo Te Te Te Te Mo Mo Te Te Te Te Mo Mo Te Te Te Te Mo Mo Te Te Te Te Mo Mo Te Te Te Te Mo Mo Te Te Te Te Mo Mo Te Te Te Te Mo Mo Te Te", "substrate_atoms": 110, "positions_from_the_learned_potential_A": [[-8.61, -5.65, 7.95], [-6.45, -4.37, 7.22], [-6.45, -3.05, 9.53], [-8.6, -1.53, 9.65], [-8.61, -6.07, 11.8], [-6.45, -4.53, 11.74], [-6.46, -3.04, 13.92], [-8.61, -1.52, 13.92], [-4.3, -0.0, 16.07], [-6.46, -4.57, 16.07], [-6.46, -3.04, 18.23], [-4.3, -1.52, 18.23], [-8.61, -6.09, 20.38], [-6.46, -4.57, 20.38], [-6.46, -3.04, 22.53], [-8.61, -1.52, 22.53], [-8.61, -6.09, 24.67], [-6.46, -4.56, 24.7], [-6.44, -3.11, 26.92], [-8.6, -1.59, 26.77], [-8.6, -5.69, 28.57], [-6.46, -4.36, 29.27], [-8.61, 0.43, 7.95], [-6.45, 1.72, 7.22], [-6.45, 3.03, 9.53], [-8.6, 4.55, 9.65], [-8.61, 0.02, 11.8], [-6.45, 1.55, 11.74], [-6.46, 3.04, 13.92], [-8.61, 4.57, 13.92], [-8.61, -6.09, 16.07], [-6.46, 1.52, 16.07], [-6.46, 3.04, 18.23], [-8.61, -7.61, 18.23], [-8.61, 0.0, 20.38], [-6.46, 1.52, 20.38], [-6.46, 3.04, 22.53], [-8.61, 4.57, 22.53], [-8.6, 0.01, 24.65], [-6.45, 1.55, 24.7], [-6.46, 3.03, 26.92], [-8.61, 4.54, 26.8], [-8.59, 0.37, 28.46], [-6.48, 1.7, 29.21], [-4.3, -5.65, 7.95], [-2.15, -4.37, 7.22], [-2.14, -3.05, 9.53], [-4.3, -1.53, 9.65], [-4.3, -6.07, 11.8], [-2.15, -4.53, 11.74], [-2.15, -3.04, 13.92], [-4.3, -1.52, 13.92], [-0.0, -0.0, 16.07], [-2.15, -4.57, 16.07], [-2.15, -3.04, 18.23], [-8.61, 4.57, 18.23], [-4.3, -6.09, 20.38], [-2.15, -4.57, 20.38], [-2.15, -3.04, 22.53], [-4.3, -1.52, 22.53], [-4.31, -6.09, 24.67], [-2.15, -4.57, 24.67], [-2.17, -3.06, 26.84], [-4.32, -1.54, 26.81], [-4.31, -5.72, 28.63], [-2.12, -4.39, 29.09], [-4.3, 0.43, 7.95], [-6.45, -10.45, 7.22], [-6.45, -9.14, 9.53], [-8.6, -7.62, 9.65], [-4.3, 0.02, 11.8], [-6.45, -10.62, 11.74], [-6.46, -9.13, 13.92], [-8.61, -7.61, 13.92], [-4.3, -6.09, 16.07], [-2.15, 1.52, 16.07], [-6.46, -9.13, 18.23], [-4.3, -7.61, 18.23], [-4.3, 0.0, 20.38], [-2.15, 1.52, 20.38], [-6.46, -9.13, 22.53], [-8.61, -7.61, 22.53], [-4.31, 0.02, 24.65], [-6.46, -10.63, 24.7], [-6.46, -9.17, 26.92], [-8.6, -7.63, 26.84], [-4.32, 0.37, 28.57], [-6.47, -10.5, 29.22], [-4.3, -11.74, 7.95], [-10.76, -4.37, 7.22], [-10.75, -3.05, 9.53], [-4.3, -7.62, 9.65], [-4.3, -12.15, 11.8], [-10.76, -4.53, 11.74], [-10.76, -3.04, 13.92], [-4.3, -7.61, 13.92], [-8.61, -0.0, 16.07], [-10.76, -4.57, 16.07], [-10.76, -3.04, 18.23], [-8.61, -1.52, 18.23], [0.0, 0.0, 20.38], [-10.76, -4.57, 20.38], [-10.76, -3.04, 22.53], [-4.3, -7.61, 22.53], [-4.31, -12.16, 24.65], [-10.76, -4.56, 24.68], [-10.79, -3.05, 26.85], [-4.33, -7.61, 26.84], [-4.31, -11.81, 28.56], [-10.77, -4.35, 29.12], [-4.08, 1.99, 43.18], [-8.02, -6.61, 42.63], [-5.89, 2.49, 41.23], [-7.46, -8.87, 41.02], [-5.33, 0.23, 39.65], [-9.27, -8.38, 39.06], [-7.01, 0.95, 36.18], [-3.78, 2.42, 35.62], [-5.2, 0.44, 34.23], [-8.58, -7.51, 34.04], [-5.73, 2.7, 32.67], [-6.82, -7.95, 32.04], [-7.67, -3.08, 43.18], [-7.3, 0.49, 42.63], [-9.47, -2.59, 41.23], [-6.74, -1.76, 41.02], [-8.92, -4.84, 39.65], [-8.55, -1.27, 39.06], [-10.61, -4.13, 36.16], [-7.38, -2.65, 35.6], [-8.8, -4.63, 34.23], [-7.9, -0.4, 34.03], [-9.33, -2.38, 32.61], [-6.11, -0.89, 32.06], [-1.21, -0.04, 43.18], [-5.15, -8.64, 42.63], [-3.02, 0.46, 41.23], [-4.59, -10.9, 41.02], [-2.46, -1.8, 39.65], [-6.4, -10.41, 39.06], [-4.11, -1.09, 36.18], [-0.92, 0.41, 35.58], [-2.32, -1.58, 34.2], [-5.79, -9.5, 34.02], [-2.9, 0.68, 32.64], [-4.01, -9.98, 32.04], [-4.8, -5.11, 43.18], [-4.43, -1.54, 42.63], [-6.6, -4.62, 41.23], [-3.88, -3.79, 41.02], [-6.05, -6.87, 39.65], [-5.68, -3.3, 39.06], [-7.71, -6.16, 36.19], [-4.5, -4.67, 35.6], [-5.89, -6.67, 34.23], [-5.04, -2.4, 34.04], [-6.47, -4.4, 32.74], [-3.28, -2.87, 32.04], [-6.95, 4.02, 43.18], [-10.89, -4.59, 42.63], [-8.76, 4.52, 41.23], [-10.33, -6.84, 41.02], [-8.2, 2.26, 39.65], [-12.14, -6.35, 39.06], [-1.27, -3.13, 36.15], [-6.66, 4.48, 35.55], [-8.07, 2.48, 34.2], [-11.56, -5.42, 33.99], [-8.63, 4.73, 32.57], [-9.69, -5.99, 32.09], [-10.54, -1.05, 43.18], [-1.56, -3.57, 42.63], [-3.73, -6.65, 41.23], [-9.61, 0.27, 41.02], [-3.18, -8.9, 39.65], [-2.82, -5.33, 39.06], [-4.84, -8.2, 36.18], [-10.25, -0.6, 35.56], [-11.67, -2.58, 34.18], [-2.23, -4.41, 33.98], [-3.62, -6.42, 32.56], [-8.99, 1.13, 32.08]], "relaxed_positions_A": [[-8.61, -5.65, 7.95], [-6.45, -4.37, 7.22], [-6.45, -3.05, 9.53], [-8.6, -1.53, 9.65], [-8.61, -6.07, 11.8], [-6.45, -4.53, 11.74], [-6.46, -3.04, 13.92], [-8.61, -1.52, 13.92], [-4.3, 0.0, 16.07], [-6.46, -4.57, 16.07], [-6.46, -3.04, 18.23], [-4.3, -1.52, 18.23], [-8.61, -6.09, 20.38], [-6.46, -4.57, 20.38], [-6.46, -3.04, 22.53], [-8.61, -1.52, 22.53], [-8.61, -6.08, 24.67], [-6.46, -4.55, 24.69], [-6.44, -3.09, 26.92], [-8.59, -1.57, 26.77], [-8.59, -5.65, 28.55], [-6.44, -4.34, 29.27], [-8.61, 0.43, 7.95], [-6.45, 1.72, 7.22], [-6.45, 3.03, 9.53], [-8.6, 4.55, 9.65], [-8.61, 0.02, 11.8], [-6.45, 1.55, 11.74], [-6.46, 3.04, 13.92], [-8.61, 4.57, 13.92], [-8.61, -6.09, 16.07], [-6.46, 1.52, 16.07], [-6.46, 3.04, 18.23], [-8.61, -7.61, 18.23], [-8.61, 0.0, 20.38], [-6.46, 1.52, 20.38], [-6.46, 3.04, 22.53], [-8.61, 4.57, 22.53], [-8.6, 0.02, 24.65], [-6.45, 1.56, 24.71], [-6.45, 3.03, 26.93], [-8.6, 4.55, 26.8], [-8.58, 0.39, 28.47], [-6.47, 1.72, 29.24], [-4.3, -5.65, 7.95], [-2.15, -4.37, 7.22], [-2.14, -3.05, 9.53], [-4.3, -1.53, 9.65], [-4.3, -6.07, 11.8], [-2.15, -4.53, 11.74], [-2.15, -3.04, 13.92], [-4.3, -1.52, 13.92], [0.0, 0.0, 16.07], [-2.15, -4.57, 16.07], [-2.15, -3.04, 18.23], [-8.61, 4.57, 18.23], [-4.3, -6.09, 20.38], [-2.15, -4.57, 20.38], [-2.15, -3.04, 22.53], [-4.3, -1.52, 22.53], [-4.31, -6.07, 24.66], [-2.15, -4.55, 24.69], [-2.16, -3.05, 26.89], [-4.31, -1.52, 26.81], [-4.31, -5.67, 28.57], [-2.12, -4.39, 29.16], [-4.3, 0.43, 7.95], [-6.45, -10.45, 7.22], [-6.45, -9.14, 9.53], [-8.6, -7.62, 9.65], [-4.3, 0.02, 11.8], [-6.45, -10.62, 11.74], [-6.46, -9.13, 13.92], [-8.61, -7.61, 13.92], [-4.3, -6.09, 16.07], [-2.15, 1.52, 16.07], [-6.46, -9.13, 18.23], [-4.3, -7.61, 18.23], [-4.3, 0.0, 20.38], [-2.15, 1.52, 20.38], [-6.46, -9.13, 22.53], [-8.61, -7.61, 22.53], [-4.3, 0.02, 24.66], [-6.46, -10.62, 24.71], [-6.45, -9.17, 26.94], [-8.59, -7.62, 26.83], [-4.31, 0.42, 28.56], [-6.45, -10.48, 29.25], [-4.3, -11.74, 7.95], [-10.76, -4.37, 7.22], [-10.75, -3.05, 9.53], [-4.3, -7.62, 9.65], [-4.3, -12.15, 11.8], [-10.76, -4.53, 11.74], [-10.76, -3.04, 13.92], [-4.3, -7.61, 13.92], [-8.61, 0.0, 16.07], [-10.76, -4.57, 16.07], [-10.76, -3.04, 18.23], [-8.61, -1.52, 18.23], [0.0, 0.0, 20.38], [-10.76, -4.57, 20.38], [-10.76, -3.04, 22.53], [-4.3, -7.61, 22.53], [-4.31, -12.16, 24.65], [-10.76, -4.55, 24.69], [-10.78, -3.04, 26.89], [-4.32, -7.6, 26.82], [-4.29, -11.78, 28.54], [-10.75, -4.34, 29.18], [-4.29, 1.72, 43.5], [-8.23, -6.88, 42.95], [-6.1, 2.22, 41.55], [-7.68, -9.14, 41.34], [-5.55, -0.04, 39.97], [-9.48, -8.65, 39.39], [-7.01, 0.96, 36.35], [-3.79, 2.43, 35.76], [-5.2, 0.43, 34.41], [-8.63, -7.48, 34.21], [-5.74, 2.71, 32.84], [-6.86, -7.97, 32.23], [-7.88, -3.35, 43.5], [-7.51, 0.22, 42.95], [-9.69, -2.86, 41.55], [-6.96, -2.03, 41.34], [-9.13, -5.11, 39.97], [-8.77, -1.54, 39.39], [-10.6, -4.12, 36.33], [-7.39, -2.63, 35.75], [-8.79, -4.64, 34.4], [-7.93, -0.37, 34.18], [-9.34, -2.37, 32.8], [-6.13, -0.89, 32.23], [-1.42, -0.31, 43.5], [-5.36, -8.91, 42.95], [-3.23, 0.19, 41.55], [-4.81, -11.16, 41.34], [-2.68, -2.07, 39.97], [-6.61, -10.68, 39.39], [-4.12, -1.08, 36.36], [-0.92, 0.41, 35.74], [-2.34, -1.59, 34.39], [-5.79, -9.5, 34.18], [-2.9, 0.68, 32.82], [-4.01, -10.0, 32.21], [-5.01, -5.38, 43.5], [-4.64, -1.81, 42.95], [-6.82, -4.89, 41.55], [-4.09, -4.06, 41.34], [-6.26, -7.14, 39.97], [-5.9, -3.57, 39.39], [-7.71, -6.14, 36.37], [-4.5, -4.67, 35.75], [-5.92, -6.67, 34.41], [-5.06, -2.4, 34.2], [-6.47, -4.4, 32.86], [-3.3, -2.89, 32.22], [-7.16, 3.75, 43.5], [-11.1, -4.85, 42.95], [-8.97, 4.25, 41.55], [-10.54, -7.11, 41.34], [-8.42, 1.99, 39.97], [-12.35, -6.62, 39.39], [-1.26, -3.12, 36.33], [-6.67, 4.48, 35.74], [-8.07, 2.47, 34.38], [-11.53, -5.43, 34.15], [-8.64, 4.74, 32.78], [-9.71, -5.98, 32.24], [-10.75, -1.32, 43.5], [-1.77, -3.84, 42.95], [-3.95, -6.91, 41.55], [-9.83, -0.0, 41.34], [-3.39, -9.17, 39.97], [-3.03, -5.6, 39.39], [-4.84, -8.19, 36.35], [-10.26, -0.6, 35.73], [-11.67, -2.6, 34.37], [-2.2, -4.42, 34.15], [-3.62, -6.42, 32.78], [-9.0, 1.14, 32.23]], "largest_force_eV_per_A": 0.015}, "notes_on_the_results": {"warnings": ["r²SCAN all but closes InAs's gap, so its edges are less sure.", "The Fermi level has reached r²SCAN's own conduction band, whose carriers hold it back, so the barriers are less sure. The edges are read just behind the relaxed atoms.", "MoTe₂ has few states at its Fermi level, which its faces, strain or doping can therefore move, and it's calculated without spin–orbit coupling."]}, "run_times": ["structure search with the learned potential PET-MAD and D3 (182 atoms): 299 s on 16 vCPUs (AMD EPYC).", "r²SCAN+rVV10 potentials and edges of a bulk crystal in our DFT code (2 atoms): 4 s on 16 vCPUs (AMD EPYC).", "HSE06 band edges of a bulk crystal in our DFT code (2 atoms): 6 s on 16 vCPUs (AMD EPYC).", "r²SCAN+rVV10 relaxation of a slab in our DFT code, 5 runs (72 to 182 atoms): 69 to 1,691 s each on 16 vCPUs (AMD EPYC).", "r²SCAN+rVV10 single point of a slab in our DFT code, 2 runs (182 atoms): 627 to 677 s each on 60 vCPUs (Intel Xeon).", "r²SCAN+rVV10 single point of a slab in our DFT code, 3 runs (72 to 110 atoms): 51 to 215 s each on 16 vCPUs (AMD EPYC)."]}